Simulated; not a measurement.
{"reaction": "GeH4 + HI → GeH3I + H2", "what": "Protolysis in the gas: the I of HI takes the place of H on Ge, and that leaves with its H.", "about": "One reaction of two uncharged molecules in the gas. The first is a precursor for atomic layer or chemical vapour deposition, a fragment of one or the product of its earlier exchanges, and the other a co-reactant, etchant, by-product or radical that it may meet. Such reactions run where doses overlap, and are only analogues of those on a surface. The reaction was listed by rule, so the same pair may react faster in another way, and its molecules may never have been made. Each is taken as a monomer, though some, such as BH3 and many of Al's, dimerise. Formulas show which atoms are joined, and no multiple bonds.", "method": {"program": "PySCF 2.15.1, in Gaussian basis sets with density fitting. Elements beyond Kr have scalar-relativistic core potentials, and lighter ones no relativity.", "search": "The learned potential OrbMol-v2 searched each molecule's shapes, conformers and spins. It sought the path from random guesses with the bonds half made, and by drawing the free molecules together, and followed each saddle down on both sides. Isomers of one complex are taken to interconvert freely.", "structures": "The lowest few forms of each molecule and the lowest path's saddles were relaxed in ωB97X-D3(BJ), in def2-TZVP with def2-SVP on C and H. So were that path's intermediates, and the reactants' complex and the deepest one where the potential binds them by over 34 kJ/mol, in one whole spin. That functional also gave the harmonic vibrations (by finite differences), the dipoles, the Mayer bond orders and the Hirshfeld charges, whose free atoms are spherical, spin-restricted Hartree–Fock ones.", "energies": "Single points on those structures in def2-TZVPD, with no counterpoise correction. ωB97M-V is the main method, and each molecule has the spin that is lowest in it. Open shells are unrestricted, and so is a singlet saddle, pair's complex or molecule with a partly filled d shell, where ωB97X-D3(BJ) finds that lower. Those states were tested for stability only in that functional, from which the others start. The d⁰ molecules of Cr, Ru and Os were tested too, unless a doubt says otherwise, but are taken as open shells only where all four functionals prefer that by 8 kJ/mol or more, since exact exchange favours it. Other singlet molecules are restricted and untested. r²SCAN has no exact exchange, and usually puts barriers too low. Spin–orbit coupling is left out, but for the levels of free O, OH and halogen atoms, which are from separate first-order PBE0 runs in our DFT code.", "CCSD(T)": "On restricted Hartree–Fock orbitals with a frozen core, in def2-TZVPP, plus MP2's change on going to def2-QZVPP. It isn't extrapolated to a complete basis. Transition metals' outer s and p shells, and the d shells of Ga to Br and In to I, are correlated in these valence bases with no counterpoise correction, which overbinds their saddles and complexes (by up to 26 kJ/mol, or 39%, in a few tests in MP2).", "thermal_terms": "Ideal gases at 1 bar, of rigid rotors with unscaled harmonic vibrations, each in one conformer. The entropy of modes under about 100 cm⁻¹ is damped by Grimme's formula. All the methods share these terms.", "rates": "Transition-state theory from the free reactants over each saddle, with Eckart's tunnelling. That is in series with their meeting, as hard spheres 5 Å across, and with the products' parting, by detailed balance with such a meeting (or for a single product, with its falling apart at kT/h). They're forward rates, in the limit of high pressure, with any complex in a steady state. An error of 10 kJ/mol changes one eightfold at 300 °C. The shared entropies' error can be tenfold too, and isn't in the spread."}, "known_errors": ["Against measurements on small molecules, ωB97M-V missed three of our five marks. Its reaction enthalpies are off by 7 kJ/mol on average (8%) in 27 cases with no transition metal, which passed, and by 20 (24%) in 14 with one, which missed. Its 16 rates of abstraction are off threefold on average, which passed. Its 12 other rates are off twentyfold, and their changes between like cases by 106%, which missed. The worst are its only two of transition metals: Ti(NMe2)4 with NH3 is ten million times too slow, for no known reason, and Fe(CO)4 with H2, which changes spin, 20,000 times too fast. Its 20 activation energies are off by 7 kJ/mol (42%), which missed. In that order CCSD(T), which lacks that Ti case, is off by 6%, 16%, elevenfold, eightfold and 21%. Four more cases have no calculated rate. Nearly all the rates are of silanes and germanes, and none is of Mo, W, Ru, Rh or Ir, nor of an exchange between centres, a silylation, an addition to an oxo or a transfer of O.", "In 47 random cases with a rate, most of them small, a separate search from other random starts gave one over ten times higher in 1 (2%), by 300,000 times, and over ten times lower in 2.", "DFT refines only the potential's lowest saddle for a stage, unless that fails. "], "molecules": {"GeH4": {"spin": "singlet", "reacting_bonds": ["Ge–H 1.53 Å, order 0.96"], "charges_e": ["Ge +0.24"], "dipole_D": 0.0, "symmetry_number": 12}, "HI": {"spin": "singlet", "reacting_bonds": ["H–I 1.61 Å, order 0.99"], "dipole_D": 0.51, "symmetry_number": 1}, "GeH3I": {"spin": "singlet", "reacting_bonds": ["Ge–I 2.49 Å, order 1.04"], "charges_e": ["Ge +0.27"], "dipole_D": 1.6, "symmetry_number": 3}, "H2": {"spin": "singlet", "reacting_bonds": ["H–H 0.76 Å, order 1.00"], "dipole_D": 0.0, "symmetry_number": 2}}, "reaction_enthalpy_at_298_K_kJ_mol": {"ωB97M-V": -60.9, "PW6B95-D3(BJ)": -65.9, "PBE0-D3(BJ)": -64.6, "r²SCAN-D4": -65.6, "CCSD(T)": -61.0, "range": "5.0 kJ/mol, 8% of their mean size", "signs": "agree"}, "of_which_zero_point_kJ_mol": -3.2, "reaction_entropy_at_298_K_J_mol_K": -10.0, "ωB97M-V_reaction_free_energy_at_1_bar_kJ_mol": {"100 °C": -57.3, "200 °C": -56.7, "300 °C": -56.3, "400 °C": -56.1}, "paths": [{"whole_spin": "singlet", "tries": 192, "path": "The lowest found. A lower one may exist.", "stages": [{"saddle_between": "the reactants' complex and the products' complex, by descents in DFT", "imaginary_mode_cm-1": "906i", "enthalpy_over_the_free_reactants_at_298_K_kJ_mol": {"ωB97M-V": 166.7, "PW6B95-D3(BJ)": 155.3, "PBE0-D3(BJ)": 146.5, "r²SCAN-D4": 147.8, "CCSD(T)": 173.2, "range": "26.7 kJ/mol, 17% of their mean size", "signs": "agree"}, "of_which_zero_point_kJ_mol": 5.2, "entropy_at_298_K_J_mol_K": -111.8, "parting": ["Ge–H 1.83 Å, order 0.34", "H–I 2.16 Å, order 0.24"], "forming": ["Ge–I 3.04 Å, order 0.48", "H–H 0.87 Å, order 0.53"], "other_bonds_between_the_two": ["Ge–H 1.93 Å, order 0.22"], "charge_on_the_first_reactants_atoms_e": 0.34, "structure_Å": "Ge 0.00 0.00 0.00; H 1.43 0.26 -0.44; H -0.98 -0.85 -0.79; H -0.17 -0.21 1.81; H -0.67 1.35 0.37; I 1.14 -2.72 0.76; H 0.21 -0.98 1.65"}]}], "rates": {"°C": [100, 200, 300, 400], "log10_rate_constant_cm3_per_molecule_and_s": {"ωB97M-V": [-35.3, -30.3, -27.0, -24.6], "PW6B95-D3(BJ)": [-33.7, -29.1, -25.9, -23.7], "PBE0-D3(BJ)": [-32.5, -28.1, -25.1, -23.0], "r²SCAN-D4": [-32.7, -28.2, -25.3, -23.1], "CCSD(T)": [-36.2, -31.0, -27.6, -25.1], "range": [3.7, 2.9, 2.5, 2.1]}, "ωB97M-V_log10_chance_per_collision": [-25.8, -20.9, -17.6, -15.2], "ωB97M-V_limited_at_300_°C_by": "a saddle", "ωB97M-V_tunnelling_factor_at_the_highest_saddle": [1.8, 1.4, 1.3, 1.2]}, "run_times": ["search over shapes, conformers and spins, with the learned potential OrbMol-v2, 4 runs (2 to 5 atoms): 7 to 12 s each on 4 vCPUs (Intel Xeon).", "ωB97X-D3(BJ) relaxations and vibrations, and single points in four functionals, in PySCF, 4 runs (2 to 5 atoms): 8 to 99 s each on 4 vCPUs (AMD EPYC).", "search for a reaction's path, with the learned potential OrbMol-v2, 2 runs (7 atoms): 115 to 149 s each on 16 vCPUs (AMD EPYC, Intel Xeon).", "ωB97X-D3(BJ) saddle search and vibrations, and single points in four functionals, in PySCF (7 atoms): 439 s on 4 vCPUs (AMD EPYC).", "CCSD(T) in a triple-zeta basis, and MP2 in that and a quadruple-zeta one, in PySCF (7 atoms): 102 s on 8 vCPUs (Intel Xeon).", "CCSD(T) in a triple-zeta basis, and MP2 in that and a quadruple-zeta one, in PySCF, 4 runs (2 to 5 atoms): 4 to 60 s each on 4 vCPUs (AMD EPYC)."]}